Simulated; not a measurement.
{"material": "Pm-3m LaMg(100) on Ia-3 In₂O₃(110)", "family": "metals on semiconductors and insulators", "design": {"substrate": "In2O3", "film": "LaMg", "fit": 1}, "method": "Our DFT code. r²SCAN+rVV10 with PAW at 480 eV and a dipole correction, on two stoichiometric slabs that meet at one interface, in vacuum. A metal's slab is about 12 Å thick, and another's about 18 to 22 Å, or less in the densest crystals. The learned potential PET-MAD, with D3, thins the strained film, relaxes each slab's far face, and searches the placings of a few stored endings. It moves a magnetic metal, and some other magnets, only as a whole, and those thin as a usual metal does. For up to three pairs of endings, DFT then relaxes up to 6 Å on each side of the interface, with the rest of the film rigid, and the same atoms of each slab alone. The values are those of the pair with the highest work of separation less the cost of its two cuts, which is the potential's less what the bare slabs gain in DFT. Band edges are the unstrained bulk crystals' in HSE06, plus spin–orbit shifts from r²SCAN in VASP where an element is as heavy as Cu (in a magnet, only with Se, Br, Te or I). They are lined up by the atoms' potentials in each slab's middle, and followed to the interface along any field there. Where a metal's carriers enter r²SCAN's own bands, they are read just behind the relaxed atoms. The crystals were relaxed once beforehand in VASP's r²SCAN+rVV10, and PET-MAD ranked their faces.", "check_against_measurements": {"summary": "The barriers were compared with published measurements on 249 pairs, whatever face was measured and with a pair's two barriers related by its measured gap, and were 0.45 eV off for electrons and 0.53 for holes (root mean square), with the largest misses on wide gaps. Their differences between two substrates under one metal beat predicting none, though for electrons only narrowly without the gaps of over 5 eV, but those between two metals on one substrate didn't: they were 0.44 eV off against 0.38, though 70% of those measured at 0.2 eV or more had the right sign. The works were compared with those of 62 pairs, mostly from liquid drops on ceramics or glass and then raised by 28% (the median by which the solid metals' calculated surface energies exceed their liquids' measured surface tensions), and were 0.76 J/m² too high on average, most of all on nitrides, SiC and diamond, and their differences were worse than predicting none (1.04 against 0.54 J/m²). The dipole is unchecked. Where two metals' barriers were calculated to differ by 0.65 eV or more, the measured difference was typically a third of that, so a ranking of metals is the calculation's, and may not hold in real contacts. The 25 electron barriers that were calculated at 0.6 eV or less, with 1.5 eV or more for holes, were 0.5 eV too low on average. About a fifth of the library was added after this comparison: most of its magnets, ordered alloys and semimetals, every crystal of over 24 atoms, and those with Pr, Nd or a noble gas. Eleven electron barriers with those metals, seven of them Cr's, were then 0.77 eV off, or 0.43 without Cr on BN, which was 2.2 eV too low. Three more were stopped unfinished.", "properties": {"electron barrier": {"bar": "missed, with an error in a change of substrate of 0.63 eV, against a bar of 0.40 and 1.31 for predicting no change", "least_change_taken_as_resolved": "0.65 eV"}, "hole barrier": {"bar": "missed, with an error in a change of substrate of 0.80 eV, against a bar of 0.40 and 1.71 for predicting no change", "least_change_taken_as_resolved": "0.8 eV"}}, "failed": {"a barrier's change between two metals on one substrate": "an error of 0.44 eV, against a bar of 0.40 and 0.38 for predicting no change", "work of separation": "an error in a change of 1.04 J/m², against a bar of 0.45 and 0.54 for predicting no change"}}, "known_limit": "Against measurements of liquid metals on crystals with a gap, this method's works of separation did worse than predicting no change. They are those of ideal, clean faces, and can be many times the measured ones, above all on diamond, SiC and nitrides.", "no_result": "In the learned potential PET-MAD the two crystals' atoms mix at once, so the search found no abrupt interface.", "run_times": ["HSE06 band edges of a bulk crystal in our DFT code (40 atoms): 15 s on 60 vCPUs (AMD EPYC).", "r²SCAN+rVV10 potentials and edges of a bulk crystal in our DFT code (40 atoms): 42 s on 16 vCPUs (Intel Xeon)."]}